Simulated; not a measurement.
{"formula": "SnNbF7", "space_group": "P2_1/m", "property": "Bader charges", "method": {"name": "r²SCAN+rVV10, with Bader's analysis of the density", "program": "our DFT code", "known_error": "In our tests on over 100 crystals, our DFT code's and VASP's mean charges of an element differed by 0.01 e in the median, and by about 0.3 e at most, in perchlorates, where our DFT code's match a calculation with all the electrons."}, "notes": ["Sites are numbered by element in the order of the structure's list, and are given only where an element's atoms differ by 0.05 e or more.", "A Bader charge is not an oxidation state: in a salt it's usually smaller, and in an alloy it also counts how the atoms share the space.", "Our own script averages the atoms' charges, and gives any maximum of the density on a bond between two like atoms of a non-metal or metalloid to those atoms.", "The values leave out spin–orbit coupling.", "The remaining notes are on the crystal's structure and ground state.", "The gap of a halide in r²SCAN+rVV10 is typically 25 to 35% too narrow, by our tests."], "structure": {"cell": {"a": 4.877, "b": 7.264, "c": 6.731, "beta": 93.69}, "sites": [["Sn", "2e", 0.0503, 0.25, 0.1698], ["Nb", "2e", 0.5428, 0.25, 0.7015], ["F", "2e", 0.3773, 0.25, 0.4175], ["F", "2e", 0.404, 0.25, 0.9849], ["F", "2e", 0.8494, 0.25, 0.5447], ["F", "4f", 0.2014, 0.571, 0.1486], ["F", "4f", 0.3193, 0.0399, 0.6942]], "relaxed_in": "r²SCAN+rVV10", "starting_structure": "a guess, made by putting other elements into another crystal's structure, and relaxing or resizing it with learned potentials"}, "values": {"mean_charges_e": {"Sn": 1.74, "Nb": 3.14, "F": -0.7}, "charges_of_unlike_sites_e": {"F1": -0.72, "F2": -0.74, "F3": -0.65, "F4": -0.74, "F5": -0.64}, "mean_basin_volumes_Å3": {"Sn": 18.9, "Nb": 8.5, "F": 13.1}}, "ground_state": {"method": "r²SCAN+rVV10", "program": "our DFT code", "energy_above_hull_meV_per_atom": 0, "magnetic_order": "none"}, "run_times": {"this_property": ["Our DFT code, r²SCAN+rVV10 single point with Bader charges (18 atoms, 168 k-points): 10 s on 16 vCPUs (AMD EPYC)."]}}